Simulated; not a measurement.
{"series": "The ideal strength of WC-type crystals in shear on (1 0 -1 0) along [-1 2 -1 0]", "what_changes": "the crystal", "about": "These values are gathered from the members' own records, and the series may have further members that aren't given here. A pair of members is compared in the methods that have both. The methods disagree on it if two put it in opposite orders, each by more than any stated margin, and it's otherwise too close to tell if one is within that margin. Signs are counted likewise. A percentage is null where the mean size is within the margin. Agreement between methods doesn't show that they're right.", "quantities": [{"quantity": "the peak stress, in GPa", "methods_and_checks": ["The ideal strength is the first peak of the true stress against the engineering strain, along a path that keeps the cell's periodicity and the symmetry that the load leaves. It is an upper bound for a crystal with no defects, and real ones usually fail far below it. Each functional followed its own path in VASP 6.6.1 (a patched build). On the cases calculated so far, the main method missed its check against published measurements, most of them taken from abstracts or at second hand: a crystal's lowest limit in shear differed from the stress at an indenter's first pop-in by 38% (1.9 GPa) at the median of 22 crystals, and was the higher in 12, and the order was right in 83% of the pairs whose measurements differ by over 30%."], "members": [{"member": "WC-type MoP", "r2SCAN": 17.2, "PBEsol": 15.4, "RPBE": 14.5}, {"member": "WC-type TaN", "r2SCAN": 45.2, "PBEsol": 43.0, "RPBE": 40.4}, {"member": "WC-type WC", "r2SCAN": 44.7, "PBEsol": 42.6, "RPBE": 40.5}], "agreement": {"margin": 0.2, "all methods": {"on_each_member's_sign": {"agree": 3, "disagree": 0}, "on_each_pair's_order": {"agree": 2, "disagree": 0, "too_close_to_tell": 1}}, "PBEsol against r2SCAN": {"on_each_member's_sign": {"agree": 3, "disagree": 0}, "on_each_pair's_order": {"agree": 3, "disagree": 0}, "mean_difference": -2.03, "mean_absolute_difference_as_percent_of_the_mean_size": 5.7, "mean_absolute_difference_in_changes_between_members_as_percent_of_their_mean_size": 1.4}, "RPBE against r2SCAN": {"on_each_member's_sign": {"agree": 3, "disagree": 0}, "on_each_pair's_order": {"agree": 2, "disagree": 0, "too_close_to_tell": 1}, "mean_difference": -3.9, "mean_absolute_difference_as_percent_of_the_mean_size": 10.9, "mean_absolute_difference_in_changes_between_members_as_percent_of_their_mean_size": 7.5}}}, {"quantity": "the strain at the peak, in per cent", "methods_and_checks": ["The ideal strength is the first peak of the true stress against the engineering strain, along a path that keeps the cell's periodicity and the symmetry that the load leaves. It is an upper bound for a crystal with no defects, and real ones usually fail far below it. Each functional followed its own path in VASP 6.6.1 (a patched build). On the cases calculated so far, the main method missed its check against published measurements, most of them taken from abstracts or at second hand: a crystal's lowest limit in shear differed from the stress at an indenter's first pop-in by 38% (1.9 GPa) at the median of 22 crystals, and was the higher in 12, and the order was right in 83% of the pairs whose measurements differ by over 30%."], "members": [{"member": "WC-type MoP", "r2SCAN": 21.0, "PBEsol": 19.6, "RPBE": 21.0}, {"member": "WC-type TaN", "r2SCAN": 28.0, "PBEsol": 28.0, "RPBE": 28.0}, {"member": "WC-type WC", "r2SCAN": 28.0, "PBEsol": 28.0, "RPBE": 28.0}], "agreement": {"margin": 2.0, "all methods": {"on_each_member's_sign": {"agree": 3, "disagree": 0}, "on_each_pair's_order": {"agree": 2, "disagree": 0, "too_close_to_tell": 1}}, "PBEsol against r2SCAN": {"on_each_member's_sign": {"agree": 3, "disagree": 0}, "on_each_pair's_order": {"agree": 2, "disagree": 0, "too_close_to_tell": 1}, "mean_difference": -0.467, "mean_absolute_difference_as_percent_of_the_mean_size": 1.8, "mean_absolute_difference_in_changes_between_members_as_percent_of_their_mean_size": 20.0}, "RPBE against r2SCAN": {"on_each_member's_sign": {"agree": 3, "disagree": 0}, "on_each_pair's_order": {"agree": 2, "disagree": 0, "too_close_to_tell": 1}, "mean_difference": 0.0, "mean_absolute_difference_as_percent_of_the_mean_size": 0.0, "mean_absolute_difference_in_changes_between_members_as_percent_of_their_mean_size": 0.0}}}]}